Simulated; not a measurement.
{"formula": "CuIrSiS4", "space_group": "Imma", "property": "lattice thermal conductivity", "of": {"temperature_K": 600}, "method": {"name": "the phonons' Boltzmann equation with three-phonon, four-phonon and isotope scattering, and wave-like tunnelling between branches, on forces from r²SCAN", "program": "The DFT code, phono3py 4.13 and FourPhonon 1.3, with our own scripts for the force constants", "known_error": "In our test of r²SCAN near 300 K on 44 crystals that are bonded in three dimensions, it lay typically 13% above single crystals' measured values and 50% above polycrystals', and one in ten was off by a factor of 2."}, "notes": ["The crystal is taken as perfectly ordered, and any mixing of its elements on one kind of site, as in a solid solution, would usually lower the conductivity, and greatly if their masses differ widely.", "The conductivity is a mean over directions, for the perfect lattice as it is at 0 K, whether or not that survives to this temperature.", "The force constants were fitted to the forces in 100 randomly displaced supercells, with Born charges found by perturbation theory with r²SCAN.", "The strongest bonds set the cubic forces' share, which says little of a loosely held atom.", "The carriers' medians are weighted by the heat that each mode carries, and that of the free path needn't be the product of the other two. These medians follow whichever modes still carry the heat, so more scattering can raise them.", "Branches are counted from the lowest at each wavevector.", "The phonons' mesh has 630 wavevectors, and a listed mode's share of the heat is that of all its equivalent wavevectors together. The modes nearest Γ also stand for the longer waves that the mesh misses, so their shares, and those of the lowest frequencies, depend on the mesh.", "Tunnelling between branches is in the conductivity, and is left out of the shares of the heat and of the medians.", "An element's sites are numbered in the order in which the structure lists them.", "Wavevectors q are in the reciprocal axes of the conventional cell.", "The values leave out spin–orbit coupling.", "The remaining notes are on the crystal's structure and ground state.", "r²SCAN puts Cu's and Ag's filled d levels too high, so such a compound's gap is typically 0.6 to 1.1 eV too narrow, and can close."], "values": {"conductivity_W_per_m_K": 7.8, "conductivity_by_axis_W_per_m_K": {"a": 7.5, "b": 8.3, "c": 7.6}, "isotopically_pure_conductivity_W_per_m_K": 7.8, "conductivity_in_100_nm_grains_W_per_m_K": 4.3, "conductivity_by_axis_within_one_100_nm_grain_W_per_m_K": {"a": 4.4, "b": 4.7, "c": 3.9}, "frequency_below_which_heat_is_carried_in_100_nm_grains_cm-1": {"50%": 74, "90%": 192}, "percent_of_heat_by_the_lowest_three_branches_in_100_nm_grains": 76, "lattice_thermal_diffusivity_mm2_per_s": 3.3, "isochoric_heat_capacity_MJ_per_m3_K": 2.39, "heat_carriers": {"median_free_path_nm": 91, "median_speed_km_per_s": 3.2, "median_lifetime_ps": 24, "percent_of_heat_capacity_that_carries_half_the_heat": 0.57}, "frequency_below_which_heat_is_carried_cm-1": {"50%": 55, "90%": 159}, "percent_of_heat_by_frequency_cm-1": {"0 to 25": 6, "25 to 50": 34, "50 to 75": 31, "75 to 100": 15, "100 to 125": 1, "125 to 150": 2, "150 to 175": 4, "175 to 200": 3, "200 to 225": 1, "over 225": 4}, "percent_of_heat_by_branch": {"1": 30, "2": 35, "3": 21, "4": 0, "5": 0, "6": 0, "7 to 42": 13}, "modes_that_carry_the_most_heat": [{"branch": 2, "at": "q = (1/9, 1/7, 1/5)", "equivalent_wavevectors": 8, "frequency_cm-1": 39, "speed_km_per_s": 3.5, "lifetime_ps": 47, "percent_of_heat": 2.5}, {"branch": 3, "at": "q = (1/9, 1/7, 1/5)", "equivalent_wavevectors": 8, "frequency_cm-1": 65, "speed_km_per_s": 5.2, "lifetime_ps": 21, "percent_of_heat": 2.4}, {"branch": 3, "at": "q = (1/9, 0, 1/5)", "equivalent_wavevectors": 4, "frequency_cm-1": 52, "speed_km_per_s": 5.7, "lifetime_ps": 31, "percent_of_heat": 2.4}, {"branch": 2, "at": "q = (1/9, 0, 0)", "equivalent_wavevectors": 2, "frequency_cm-1": 20, "speed_km_per_s": 3.7, "lifetime_ps": 150, "percent_of_heat": 2.3}, {"branch": 3, "at": "q = (0, 0, 1/5)", "equivalent_wavevectors": 2, "frequency_cm-1": 39, "speed_km_per_s": 5.5, "lifetime_ps": 48, "percent_of_heat": 2.3}, {"branch": 1, "at": "q = (1/9, 1/7, 1/5)", "equivalent_wavevectors": 8, "frequency_cm-1": 34, "speed_km_per_s": 3.2, "lifetime_ps": 44, "percent_of_heat": 2.0}, {"branch": 3, "at": "q = (0, 1/7, 0)", "equivalent_wavevectors": 2, "frequency_cm-1": 41, "speed_km_per_s": 5.9, "lifetime_ps": 37, "percent_of_heat": 1.9}, {"branch": 1, "at": "q = (0, 0, 1/5)", "equivalent_wavevectors": 2, "frequency_cm-1": 26, "speed_km_per_s": 3.6, "lifetime_ps": 92, "percent_of_heat": 1.9}], "heat_capacity_weighted_anharmonic_linewidth_percent_of_frequency": 2.6, "cubic_forces_at_classical_thermal_displacements_percent_of_harmonic": 19, "four_phonon_percent_of_heat_carrying_phonons_scattering": 10, "tunnelling_percent_of_conductivity": 4}, "structure": {"cell": {"a": 6.84, "b": 7.052, "c": 9.648}, "sites": [["Cu", "4e", 0, 0.25, 0.6207], ["Si", "4c", 0.25, 0.25, 0.25], ["Ir", "4a", 0, 0, 0], ["S", "8h", 0, -0.02, 0.7559], ["S", "8i", 0.2284, 0.25, 0.0139]], "relaxed_in": "r²SCAN", "starting_structure": "a guess, made by putting other elements into a known structure and scaling its cell"}, "ground_state": {"method": "r²SCAN", "program": "dft", "energy_above_hull_meV_per_atom": 0, "magnetic_order": "none"}, "notes_on_the_results": {"notes": ["The conductivity would be 12% higher without four-phonon scattering, and unchanged in the relaxation-time approximation.", "Our own correction for the longest sound waves, which phono3py's mesh samples poorly, gives 14% of the conductivity.", "The grains' walls are taken to scatter every phonon. The conductivity in grains includes 0.33 W/(m K) of tunnelling, which was calculated again with the walls' scattering added to the modes' widths. The values by axis within one grain include tunnelling.", "Tunnelling isn't calculated again for the mean values without four-phonon scattering and with one isotope of each element, but is held at 0.33 W/(m K).", "By the fitted force constants, the lowest optical mode at Γ is 113 cm⁻¹, moving the atoms mostly along b, with 95% of its kinetic energy on Cu; and the lowest mode of the waves that double the cell, at q = (1/2, 0, 1/2), is 70 cm⁻¹, moving the atoms mostly along b, with 59% of its kinetic energy on Ir, 23% on S (15% on S2) and 14% on Cu. A mode can be low because its atoms are heavy, so these shares needn't show which atom is held most loosely.", "A separate calculation of its harmonic spectrum, by frozen waves, found no imaginary mode at its own wavevectors."]}, "run_times": {"this_property": ["Drawing of randomly displaced supercells: 2 s on 4 vCPUs (AMD EPYC).", "r²SCAN single point, 98 runs: from 8 s (42 atoms, 12 k-points) to 24 s (70 atoms, 12 k-points) on 16 vCPUs (AMD EPYC), summing to 24 min.", "r²SCAN single point, 6 runs (42 atoms, 9 k-points): 17 to 23 s each on 4 vCPUs (AMD EPYC), summing to 2.2 min.", "r²SCAN DFPT permittivity and Born charges with their ground state (14 atoms, 5×5×5 k-mesh, further k-points of its own for the field's response): 32 s on 16 vCPUs (AMD EPYC).", "phono3py and FourPhonon, phonon Boltzmann transport with three-phonon scattering and randomly sampled four-phonon processes, after a fit of force constants to given forces (14 atoms, 630 three-phonon q-points): 3.8 min on 16 vCPUs (Intel Xeon).", "Together these used 7.8 vCPU-hours."]}}